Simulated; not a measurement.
{"material": "amorphous Al₄₆Si₄₃Y₆Sr₅ oxide", "family": "silicate, aluminate and oxynitride glasses", "design": {"Al": 46, "Mg": 0, "Sr": 5, "La": 0, "Y": 6, "Sc": 0, "Ta": 0, "Ti": 0, "nitrogen": 0}, "nominal_atomic_percent": {"Al": 17.1, "Si": 15.98, "Y": 2.23, "Sr": 1.86, "O": 62.83}, "method": "One small cell of this glass, which a learned potential quenched from the melt. r²SCAN in the DFT code relaxed the atoms without spin, in a cell whose volume the potential had set, and HSE06 was run on the result. A gap lies between a cell's highest filled and lowest empty levels at Γ, so tail and defect states count. The formation energy is from the elements' crystals and O₂ and N₂ molecules, with no correction. The quench is many orders of magnitude faster than any real melt's, and the glass has no hydrogen or pores, so a deposited film may be denser or lighter. This composition may crystallise or unmix when it is really melted.", "check_against_measurements": "None of these values has been checked against measurements.", "atoms_in_the_cell": {"Al": 13, "O": 49, "Si": 13, "Sr": 2, "Y": 1}, "shows_crystalline_order": false, "formation_energy_ev_per_atom": -3.064, "r2scan_gap_ev": 4.047, "hse06_gap_ev": 5.121, "relaxation": {"converged": true, "steps": 19, "energy_change_ev": -0.17, "largest_force_left_ev_per_angstrom": 0.02}, "structure_from_the_learned_potential": {"cubic_cell_side_angstrom": 10.198, "positions_angstrom": {"Al": [[2.259, 8.391, 9.578], [7.039, 3.745, 0.972], [1.356, 8.235, 4.488], [3.6, 1.104, 1.242], [10.183, 4.408, 1.363], [5.922, 4.197, 3.659], [9.612, 8.263, 8.41], [0.918, 3.224, 7.61], [5.325, 2.703, 9.033], [0.071, 0.607, 8.293], [8.699, 2.521, 9.578], [7.859, 9.604, 5.988], [9.09, 6.543, 3.262]], "O": [[1.374, 9.618, 5.493], [2.842, 7.902, 3.598], [0.856, 5.435, 0.371], [7.369, 7.979, 5.557], [5.22, 4.311, 8.41], [2.072, 8.306, 1.131], [2.424, 4.019, 4.246], [8.993, 9.737, 7.423], [6.326, 0.29, 5.756], [9.825, 6.845, 7.452], [1.961, 4.067, 8.65], [6.982, 2.585, 9.761], [8.753, 3.9, 0.492], [0.373, 4.384, 6.378], [6.373, 8.63, 0.313], [1.44, 1.4, 7.266], [4.439, 6.008, 6.46], [3.892, 9.018, 9.458], [3.673, 2.048, 2.725], [3.735, 10.071, 6.557], [5.952, 9.365, 7.975], [9.61, 2.412, 8.103], [6.054, 5.135, 0.817], [4.579, 1.997, 0.201], [2.265, 6.784, 8.875], [6.645, 5.584, 4.424], [4.555, 5.038, 2.879], [4.119, 9.794, 2.111], [2.574, 1.692, 5.037], [7.975, 7.025, 2.031], [4.467, 7.219, 1.641], [8.63, 0.091, 4.499], [9.894, 5.074, 2.929], [6.901, 3.166, 2.629], [8.831, 8.115, 9.932], [5.421, 6.911, 8.786], [8.982, 6.089, 5.137], [3.426, 5.103, 0.423], [0.185, 0.451, 2.566], [0.582, 2.792, 1.755], [8.083, 9.526, 2.027], [0.893, 9.24, 8.753], [2.001, 0.856, 0.61], [9.989, 8.181, 3.541], [5.192, 1.733, 7.639], [1.315, 6.68, 5.351], [6.997, 5.752, 7.044], [9.698, 1.106, 10.15], [4.942, 3.111, 4.674]], "Si": [[2.331, 0.533, 6.126], [5.27, 0.297, 7.007], [5.442, 5.702, 7.689], [4.628, 5.625, 1.338], [0.096, 5.983, 6.205], [2.143, 5.367, 9.627], [5.373, 8.461, 9.219], [0.599, 1.28, 1.199], [9.251, 9.649, 3.161], [7.811, 8.233, 0.956], [3.369, 8.352, 2.061], [7.363, 6.385, 5.621], [3.434, 2.76, 4.128]], "Sr": [[6.065, 0.826, 3.313], [0.201, 2.998, 4.199]], "Y": [[3.414, 5.891, 4.665]]}}, "structure_relaxed_by_dft": {"cubic_cell_side_angstrom": 10.198, "positions_angstrom": {"Al": [[2.268, 8.342, 9.532], [7.021, 3.792, 0.88], [1.268, 8.279, 4.457], [3.568, 1.186, 1.261], [10.118, 4.396, 1.425], [6.025, 4.275, 3.624], [9.616, 8.277, 8.436], [0.986, 3.215, 7.681], [5.275, 2.669, 8.995], [0.089, 0.605, 8.266], [8.696, 2.56, 9.51], [7.83, 9.589, 5.996], [8.775, 6.358, 3.36]], "O": [[1.355, 9.735, 5.388], [2.752, 7.97, 3.544], [0.896, 5.481, 0.6], [7.41, 7.918, 5.677], [5.078, 4.276, 8.356], [2.027, 8.357, 1.068], [2.49, 4.079, 4.202], [8.996, 9.734, 7.414], [6.295, 0.265, 5.731], [9.881, 6.807, 7.578], [1.884, 3.991, 8.879], [6.972, 2.641, 9.651], [8.758, 3.933, 0.423], [0.58, 4.423, 6.446], [6.342, 8.542, 0.259], [1.491, 1.396, 7.281], [4.563, 5.981, 6.298], [3.89, 8.965, 9.383], [3.712, 2.099, 2.765], [3.728, 9.975, 6.507], [5.98, 9.342, 7.941], [9.623, 2.402, 8.032], [6.054, 5.202, 0.781], [4.608, 2.019, 0.229], [2.264, 6.693, 8.933], [7.036, 5.637, 4.261], [4.669, 5.18, 2.945], [4.077, 9.841, 2.081], [2.712, 1.792, 5.121], [7.94, 6.964, 1.967], [4.407, 7.272, 1.615], [8.57, 0.071, 4.481], [9.696, 4.952, 3.009], [6.893, 3.204, 2.543], [8.843, 8.152, 9.952], [5.415, 6.874, 8.663], [9.095, 6.051, 5.292], [3.438, 5.062, 0.53], [0.126, 0.347, 2.513], [0.474, 2.758, 1.837], [7.994, 9.476, 2.033], [0.913, 9.238, 8.713], [1.971, 0.946, 0.631], [9.865, 8.124, 3.588], [5.08, 1.674, 7.616], [1.357, 6.79, 5.442], [6.999, 5.559, 7.008], [9.682, 1.135, 10.114], [5.05, 3.211, 4.66]], "Si": [[2.374, 0.56, 6.104], [5.242, 0.248, 6.987], [5.427, 5.629, 7.622], [4.647, 5.683, 1.369], [0.212, 6.009, 6.317], [2.127, 5.333, 9.786], [5.369, 8.409, 9.149], [0.543, 1.269, 1.206], [9.18, 9.585, 3.15], [7.772, 8.192, 0.935], [3.309, 8.411, 2.012], [7.483, 6.329, 5.703], [3.538, 2.845, 4.155]], "Sr": [[6.048, 0.876, 3.247], [0.291, 3.009, 4.264]], "Y": [[3.376, 5.992, 4.621]]}}, "run_times": ["a learned potential's quench at 7 K/ps in LAMMPS, 4 melts to a run, 4 runs (398 to 403 atoms): 3,331 to 3,599 s each on 4 vCPUs (AMD EPYC).", "a learned potential's quench of 6 small cells in LAMMPS (81 atoms): 350 s on 4 vCPUs (AMD EPYC).", "r²SCAN relaxation, 6 runs (78 to 83 atoms): 27 to 98 s each on 16 vCPUs (Intel Xeon).", "r²SCAN single point, 6 runs (78 to 83 atoms): 8 to 26 s each on 16 vCPUs (Intel Xeon).", "HSE06 single point, 6 runs (78 to 83 atoms): 15 to 53 s each on 16 vCPUs (AMD EPYC, Intel Xeon)."]}